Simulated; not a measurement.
{"formula": "Sr3ScIrO6", "space_group": "R-3c", "property": "infrared spectrum", "method": {"name": "r²SCAN, from the harmonic vibrations at Γ and the Born charges", "program": "dft", "known_error": "In our tests of r²SCAN on 200 measured infrared and Raman lines of 41 crystals, half of the frequencies were within 1.6% and nine in ten within 7%, soft ones worst, but no intensity was compared with a measurement."}, "notes": ["By symmetry, the optical modes are 4A1g + 10Eg, seen in Raman spectra alone; 6A2u + 11Eu, seen in infrared spectra alone; and 5A1u + 6A2g, seen in neither.", "Only a few kinds of bond are examined in naming a mode's motion, so it may also stretch others.", "The lines are at their harmonic, transverse frequencies. Stability away from Γ wasn't calculated. Intensities are areas, averaged over directions and for a mole of the formula as it's written. A relative one has the largest as 100, and is null where symmetry forbids the line. Brackets give the direction of the field that is absorbed. Only the main shares of the kinetic energy are given.", "The values leave out spin–orbit coupling.", "The remaining notes are on the crystal's structure and ground state.", "In our tests on compounds of Rh, Ir, Pd, Pt or Au with oxygen or a halogen, the gap in r²SCAN was typically 30 to 50% narrower than HSE06's, which may itself be too wide.", "With spin–orbit coupling a gap in r²SCAN is usually too narrow, so it needn't be nearer the real one than the gap without."], "caution": "Some of these results are doubtful; see the notes after them.", "structure": {"cell": {"a": 9.674, "c": 11.141}, "sites": [["Sr", "18e", 0.3692, 0, 0.25], ["Sc", "6a", 0, 0, 0.25], ["Ir", "6b", 0, 0, 0], ["O", "36f", 0.0198, 0.1731, 0.3799]], "relaxed_in": "r²SCAN", "starting_structure": "a guess, made by putting other elements into another crystal's structure, and relaxing or resizing it with learned potentials"}, "values": {"infrared_active_lines": 17, "strongest_line_cm-1": 394, "its_intensity_km_per_mol": 1897, "total_intensity_km_per_mol": 6936, "highest_polar_longitudinal_frequency_cm-1": 638, "lines": [{"frequency_cm-1": 115, "symmetry": "A2g", "relative_intensity": null, "raman_active": false, "kinetic_energy": "Sr 96%"}, {"frequency_cm-1": 115, "symmetry": "Eg", "relative_intensity": null, "raman_active": true, "kinetic_energy": "Sr 96%"}, {"frequency_cm-1": 119, "symmetry": "A2u (∥ c)", "relative_intensity": 0, "raman_active": false, "kinetic_energy": "Sr 88%"}, {"frequency_cm-1": 120, "symmetry": "Eu (⊥ c)", "relative_intensity": 0, "raman_active": false, "kinetic_energy": "Ir 59%, Sr 28%"}, {"frequency_cm-1": 127, "symmetry": "Eu (⊥ c)", "relative_intensity": 0, "raman_active": false, "kinetic_energy": "Sr 77%, Ir 19%"}, {"frequency_cm-1": 129, "symmetry": "A1g", "relative_intensity": null, "raman_active": true, "kinetic_energy": "Sr 99%"}, {"frequency_cm-1": 130, "symmetry": "A2u (∥ c)", "relative_intensity": 7, "raman_active": false, "kinetic_energy": "Sr 65%, Ir 27%"}, {"frequency_cm-1": 144, "symmetry": "Eg", "relative_intensity": null, "raman_active": true, "kinetic_energy": "Sr 85%"}, {"frequency_cm-1": 155, "symmetry": "A2g", "relative_intensity": null, "raman_active": false, "kinetic_energy": "Sr 89%"}, {"frequency_cm-1": 159, "symmetry": "Eu (⊥ c)", "relative_intensity": 37, "raman_active": false, "kinetic_energy": "Sr 50%, Ir 44%"}, {"frequency_cm-1": 171, "symmetry": "A1u", "relative_intensity": null, "raman_active": false, "kinetic_energy": "Sr 57%, Ir 38%"}, {"frequency_cm-1": 171, "symmetry": "Eg", "relative_intensity": null, "raman_active": true, "kinetic_energy": "Sr 74%"}, {"frequency_cm-1": 174, "symmetry": "Eu (⊥ c)", "relative_intensity": 5, "raman_active": false, "kinetic_energy": "Sr 88%"}, {"frequency_cm-1": 194, "symmetry": "A1u", "relative_intensity": null, "raman_active": false, "kinetic_energy": "Ir 51%, Sr 42%"}, {"frequency_cm-1": 213, "symmetry": "A2g", "relative_intensity": null, "raman_active": false, "kinetic_energy": "O 94%"}, {"frequency_cm-1": 215, "symmetry": "Eg", "relative_intensity": null, "raman_active": true, "kinetic_energy": "O 47%, Sr 39%"}, {"frequency_cm-1": 220, "symmetry": "A1g", "relative_intensity": null, "raman_active": true, "kinetic_energy": "O 99%"}, {"frequency_cm-1": 254, "symmetry": "A2u (∥ c)", "relative_intensity": 0, "raman_active": false, "kinetic_energy": "O 98%"}, {"frequency_cm-1": 255, "symmetry": "A2g", "relative_intensity": null, "raman_active": false, "kinetic_energy": "O 54%, Sc 37%"}, {"frequency_cm-1": 255, "symmetry": "Eu (⊥ c)", "relative_intensity": 9, "raman_active": false, "kinetic_energy": "Sc 55%, O 23%"}, {"frequency_cm-1": 271, "symmetry": "Eg", "relative_intensity": null, "raman_active": true, "kinetic_energy": "O 95%"}, {"frequency_cm-1": 273, "symmetry": "A2u (∥ c)", "relative_intensity": 37, "raman_active": false, "kinetic_energy": "Sc 66%, Ir 17%, O 15%"}, {"frequency_cm-1": 284, "symmetry": "A1u", "relative_intensity": null, "raman_active": false, "kinetic_energy": "O 99%"}, {"frequency_cm-1": 314, "symmetry": "Eu (⊥ c)", "relative_intensity": 3, "raman_active": false, "kinetic_energy": "O 87%"}, {"frequency_cm-1": 337, "symmetry": "Eg", "relative_intensity": null, "raman_active": true, "kinetic_energy": "O 90%"}, {"frequency_cm-1": 355, "symmetry": "Eg", "relative_intensity": null, "raman_active": true, "kinetic_energy": "O 99%"}, {"frequency_cm-1": 366, "symmetry": "Eu (⊥ c)", "relative_intensity": 6, "raman_active": false, "kinetic_energy": "O 95%"}, {"frequency_cm-1": 377, "symmetry": "Eu (⊥ c)", "relative_intensity": 10, "raman_active": false, "kinetic_energy": "O 91%"}, {"frequency_cm-1": 385, "symmetry": "Eg", "relative_intensity": null, "raman_active": true, "kinetic_energy": "O 50%, Sc 46%", "motion": "stretches Sc–O"}, {"frequency_cm-1": 394, "symmetry": "A2u (∥ c)", "relative_intensity": 100, "raman_active": false, "kinetic_energy": "O 78%", "motion": "stretches Sc–O"}, {"frequency_cm-1": 398, "symmetry": "Eu (⊥ c)", "relative_intensity": 21, "raman_active": false, "kinetic_energy": "O 85%", "motion": "stretches Sc–O"}, {"frequency_cm-1": 415, "symmetry": "A2g", "relative_intensity": null, "raman_active": false, "kinetic_energy": "Sc 51%, O 47%", "motion": "stretches Sc–O"}, {"frequency_cm-1": 470, "symmetry": "A1g", "relative_intensity": null, "raman_active": true, "kinetic_energy": "O 100%", "motion": "stretches Sc–O"}, {"frequency_cm-1": 506, "symmetry": "A2u (∥ c)", "relative_intensity": 25, "raman_active": false, "kinetic_energy": "O 86%", "motion": "stretches Ir–O"}, {"frequency_cm-1": 506, "symmetry": "A1u", "relative_intensity": null, "raman_active": false, "kinetic_energy": "O 95%", "motion": "stretches Sc–O"}, {"frequency_cm-1": 514, "symmetry": "Eu (⊥ c)", "relative_intensity": 13, "raman_active": false, "kinetic_energy": "O 89%", "motion": "stretches Ir–O"}, {"frequency_cm-1": 547, "symmetry": "A1u", "relative_intensity": null, "raman_active": false, "kinetic_energy": "O 95%", "motion": "stretches Ir–O"}, {"frequency_cm-1": 557, "symmetry": "Eu (⊥ c)", "relative_intensity": 89, "raman_active": false, "kinetic_energy": "O 89%", "motion": "stretches Ir–O"}, {"frequency_cm-1": 575, "symmetry": "Eg", "relative_intensity": null, "raman_active": true, "kinetic_energy": "O 100%", "motion": "stretches Ir–O"}, {"frequency_cm-1": 601, "symmetry": "Eg", "relative_intensity": null, "raman_active": true, "kinetic_energy": "O 99%", "motion": "stretches Ir–O"}, {"frequency_cm-1": 603, "symmetry": "A2g", "relative_intensity": null, "raman_active": false, "kinetic_energy": "O 98%", "motion": "stretches Ir–O"}, {"frequency_cm-1": 624, "symmetry": "A1g", "relative_intensity": null, "raman_active": true, "kinetic_energy": "O 100%", "motion": "stretches Ir–O"}]}, "ground_state": {"method": "r²SCAN", "program": "dft", "energy_above_hull_meV_per_atom": 0, "magnetic_order": "none"}, "notes_on_the_results": {"notes": ["The second strongest line, at 557 cm⁻¹, is 89% as strong as the strongest, so a small error could make them change places.", "The Born charges, as means over directions and each element's atoms, are 2.69 for Sr, 3.54 for Sc, 0.84 for Ir and −2.07 for O. A line's dipole needn't follow from the mean Born charges, since their principal values run from 2.09 to 6.42 for Sc and from −2.85 to −1.39 for O."]}, "run_times": {"this_property": ["r²SCAN DFPT Γ-point phonons, permittivity and Born charges with their ground state (22 atoms, 54 k-points, further k-points of its own for the field's response): 58 s on 16 vCPUs (AMD EPYC)."]}}